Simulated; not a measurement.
{"series": "Interstitials diffusing along the coincidence interface of C54 TiSi2(001) with Ru(0001)", "what_changes": "the moving element", "about": "These values are gathered from the members' own records, and the series may have further members that aren't given here. A pair of members is compared in the methods that have both. The methods disagree on it if two put it in opposite orders, each by more than any stated margin, and it's otherwise too close to tell if one is within that margin. Signs are counted likewise. A percentage is null where the mean size is within the margin. Agreement between methods doesn't show that they're right.", "quantities": [{"quantity": "migration barrier in the easiest direction, in eV", "methods_and_checks": ["r²SCAN forms and saddles in the DFT code, from a learned potential's search, with the other methods as single points on those structures, scaled to their own lattices. They're at 0 K, with one defect in a small periodic cell. Each migration barrier counts from the lowest state in its own cell, so an interface that binds the mover can have a higher one than the crystal and still carry more. A migration barrier leaves out the cost of forming the defect. Antisites weren't sought beside a guest, while one of the host's own defects stands for any small group that was found with that atom less or more. Guests weren't tried inside the liner or cap. This sort missed its lab check, of activation energies along wires' interfaces. Differences between liners or caps were off by 0.39 eV, or 128% of their measured size. Real liners and caps are often amorphous, and ours are crystals."], "members": [{"member": "H as an interstitial", "note": "For H as an interstitial, at the interface: it probably lies lower just beyond the searched zone, so it may not stay at the interface.", "r²SCAN": 0.4, "PBEsol": 0.46, "RPBE": 0.37}, {"member": "C as an interstitial", "r²SCAN": 1.26, "PBEsol": 1.31, "RPBE": 1.07}, {"member": "N as an interstitial", "r²SCAN": 0.73, "PBEsol": 0.65, "RPBE": 0.63}, {"member": "O as an interstitial", "r²SCAN": 0.56, "PBEsol": 0.62, "RPBE": 0.53}, {"member": "the Si interstitial", "r²SCAN": 0.12, "PBEsol": 0.13, "RPBE": 0.12}, {"member": "the Ti interstitial", "note": "At the interface its lowest form is Ti on Si and what that has displaced, which in r²SCAN is 0.15 eV under the lowest listed one with no antisite. For the Ti interstitial, at the interface: the host can rebuild around it into a structure that is 0.59 eV lower in r²SCAN, at the relaxations' settings. That was set aside, so its forms here are only metastable, and a route through rebuilt ones might have a lower top. For the Ti interstitial, at the interface: its lowest form has an atom on another element's site, and might come apart. For the Ti interstitial, at the interface: its route along [110] passes a form with an atom on another element's site, and such routes weren't sought systematically.", "r²SCAN": 1.92, "PBEsol": 1.84, "RPBE": 1.76}], "agreement": {"margin": 0.05, "all methods": {"on_each_member's_sign": {"agree": 6, "disagree": 0}, "on_each_pair's_order": {"agree": 14, "disagree": 0, "too_close_to_tell": 1}}, "PBEsol against r²SCAN": {"on_each_member's_sign": {"agree": 6, "disagree": 0}, "on_each_pair's_order": {"agree": 14, "disagree": 0, "too_close_to_tell": 1}, "mean_difference": 0.00333, "mean_absolute_difference_as_percent_of_the_mean_size": 6.8, "mean_absolute_difference_in_changes_between_members_as_percent_of_their_mean_size": 9.9}, "RPBE against r²SCAN": {"on_each_member's_sign": {"agree": 6, "disagree": 0}, "on_each_pair's_order": {"agree": 15, "disagree": 0}, "mean_difference": -0.085, "mean_absolute_difference_as_percent_of_the_mean_size": 10.2, "mean_absolute_difference_in_changes_between_members_as_percent_of_their_mean_size": 12.0}}}, {"quantity": "segregation energy of the lowest state, in eV (negative where it's bound)", "methods_and_checks": [{"for": ["H as an interstitial", "C as an interstitial", "N as an interstitial", "O as an interstitial", "the Si interstitial"], "about": "r²SCAN forms and saddles in the DFT code, from a learned potential's search, with the other methods as single points on those structures, scaled to their own lattices. They're at 0 K, with one defect in a small periodic cell. Each migration barrier counts from the lowest state in its own cell, so an interface that binds the mover can have a higher one than the crystal and still carry more. A migration barrier leaves out the cost of forming the defect. Antisites weren't sought beside a guest, while one of the host's own defects stands for any small group that was found with that atom less or more. Guests weren't tried inside the liner or cap. This sort missed its lab check, of activation energies along wires' interfaces. Differences between liners or caps were off by 0.39 eV, or 128% of their measured size. Real liners and caps are often amorphous, and ours are crystals."}, {"for": ["the Ti interstitial"], "about": "r²SCAN forms and saddles in the DFT code, from a learned potential's search, with the other methods as single points on those structures, scaled to their own lattices. They're at 0 K, with one defect in a small periodic cell. Each migration barrier counts from the lowest state in its own cell, so an interface that binds the mover can have a higher one than the crystal and still carry more. A migration barrier leaves out the cost of forming the defect. Antisites weren't sought beside a guest, while one of the host's own defects stands for any small group that was found with that atom less or more. Guests weren't tried inside the liner or cap. This sort missed its lab check, of activation energies along wires' interfaces. Differences between liners or caps were off by 0.39 eV, or 128% of their measured size. Real liners and caps are often amorphous, and ours are crystals. The perfect crystal's energy, from which a segregation energy counts, is corrected to a cell of 384 sites, by r²SCAN's change there, in every method. "}], "members": [{"member": "H as an interstitial", "note": "For H as an interstitial, at the interface: it probably lies lower just beyond the searched zone, so it may not stay at the interface.", "r²SCAN": -0.11, "PBEsol": -0.1, "RPBE": -0.11}, {"member": "C as an interstitial", "r²SCAN": -0.72, "PBEsol": -0.68, "RPBE": -0.66}, {"member": "N as an interstitial", "r²SCAN": -0.34, "PBEsol": -0.33, "RPBE": -0.29}, {"member": "O as an interstitial", "r²SCAN": -0.56, "PBEsol": -0.58, "RPBE": -0.56}, {"member": "the Si interstitial", "r²SCAN": -0.37, "PBEsol": -0.36, "RPBE": -0.37}, {"member": "the Ti interstitial", "note": "At the interface its lowest form is Ti on Si and what that has displaced, which in r²SCAN is 0.15 eV under the lowest listed one with no antisite. For the Ti interstitial, at the interface: the host can rebuild around it into a structure that is 0.59 eV lower in r²SCAN, at the relaxations' settings. That was set aside, so its forms here are only metastable, and a route through rebuilt ones might have a lower top. For the Ti interstitial, at the interface: its lowest form has an atom on another element's site, and might come apart. For the Ti interstitial, at the interface: its route along [110] passes a form with an atom on another element's site, and such routes weren't sought systematically. For the Ti interstitial, in the perfect crystal: its route in any direction passes a form with an atom on another element's site, and such routes weren't sought systematically.", "r²SCAN": -0.38, "PBEsol": -0.28, "RPBE": -0.33}], "agreement": {"margin": 0.05, "all methods": {"on_each_member's_sign": {"agree": 6, "disagree": 0}, "on_each_pair's_order": {"agree": 12, "disagree": 0, "too_close_to_tell": 3}}, "PBEsol against r²SCAN": {"on_each_member's_sign": {"agree": 6, "disagree": 0}, "on_each_pair's_order": {"agree": 12, "disagree": 0, "too_close_to_tell": 3}, "mean_difference": 0.025, "mean_absolute_difference_as_percent_of_the_mean_size": 7.7, "mean_absolute_difference_in_changes_between_members_as_percent_of_their_mean_size": 18.5}, "RPBE against r²SCAN": {"on_each_member's_sign": {"agree": 6, "disagree": 0}, "on_each_pair's_order": {"agree": 12, "disagree": 0, "too_close_to_tell": 3}, "mean_difference": 0.0267, "mean_absolute_difference_as_percent_of_the_mean_size": 6.5, "mean_absolute_difference_in_changes_between_members_as_percent_of_their_mean_size": 13.4}}}, {"quantity": "migration barrier in the easiest direction less the perfect crystal's, in eV", "methods_and_checks": ["r²SCAN forms and saddles in the DFT code, from a learned potential's search, with the other methods as single points on those structures, scaled to their own lattices. They're at 0 K, with one defect in a small periodic cell. Each migration barrier counts from the lowest state in its own cell, so an interface that binds the mover can have a higher one than the crystal and still carry more. A migration barrier leaves out the cost of forming the defect. Antisites weren't sought beside a guest, while one of the host's own defects stands for any small group that was found with that atom less or more. Guests weren't tried inside the liner or cap. This sort missed its lab check, of activation energies along wires' interfaces. Differences between liners or caps were off by 0.39 eV, or 128% of their measured size. Real liners and caps are often amorphous, and ours are crystals."], "members": [{"member": "H as an interstitial", "note": "For H as an interstitial, at the interface: it probably lies lower just beyond the searched zone, so it may not stay at the interface.", "r²SCAN": 0.01, "PBEsol": 0.02, "RPBE": -0.02}, {"member": "C as an interstitial", "r²SCAN": 0.28, "PBEsol": 0.36, "RPBE": 0.23}, {"member": "N as an interstitial", "r²SCAN": -0.2, "PBEsol": -0.16, "RPBE": -0.19}, {"member": "O as an interstitial", "r²SCAN": 0.1, "PBEsol": 0.26, "RPBE": 0.18}, {"member": "the Si interstitial", "r²SCAN": 0.05, "PBEsol": 0.03, "RPBE": 0.03}, {"member": "the Ti interstitial", "note": "At the interface its lowest form is Ti on Si and what that has displaced, which in r²SCAN is 0.15 eV under the lowest listed one with no antisite. For the Ti interstitial, at the interface: the host can rebuild around it into a structure that is 0.59 eV lower in r²SCAN, at the relaxations' settings. That was set aside, so its forms here are only metastable, and a route through rebuilt ones might have a lower top. For the Ti interstitial, at the interface: its lowest form has an atom on another element's site, and might come apart. For the Ti interstitial, at the interface: its route along [110] passes a form with an atom on another element's site, and such routes weren't sought systematically. For the Ti interstitial, in the perfect crystal: its route in any direction passes a form with an atom on another element's site, and such routes weren't sought systematically.", "r²SCAN": 0.84, "PBEsol": 0.75, "RPBE": 0.81}], "agreement": {"margin": 0.05, "all methods": {"on_each_member's_sign": {"agree": 4, "disagree": 0, "too_close_to_tell": 2}, "on_each_pair's_order": {"agree": 12, "disagree": 0, "too_close_to_tell": 3}}, "PBEsol against r²SCAN": {"on_each_member's_sign": {"agree": 4, "disagree": 0, "too_close_to_tell": 2}, "on_each_pair's_order": {"agree": 13, "disagree": 0, "too_close_to_tell": 2}, "mean_difference": 0.03, "mean_absolute_difference_as_percent_of_the_mean_size": 27.0, "mean_absolute_difference_in_changes_between_members_as_percent_of_their_mean_size": 26.1}, "RPBE against r²SCAN": {"on_each_member's_sign": {"agree": 4, "disagree": 0, "too_close_to_tell": 2}, "on_each_pair's_order": {"agree": 12, "disagree": 0, "too_close_to_tell": 3}, "mean_difference": -0.00667, "mean_absolute_difference_as_percent_of_the_mean_size": 14.9, "mean_absolute_difference_in_changes_between_members_as_percent_of_their_mean_size": 12.9}}}, {"quantity": "activation energy of that mover's dilute flux in the easiest direction less the perfect crystal's, in eV (with the segregation energy counted)", "methods_and_checks": [{"for": ["H as an interstitial", "C as an interstitial", "N as an interstitial", "O as an interstitial", "the Si interstitial"], "about": "r²SCAN forms and saddles in the DFT code, from a learned potential's search, with the other methods as single points on those structures, scaled to their own lattices. They're at 0 K, with one defect in a small periodic cell. Each migration barrier counts from the lowest state in its own cell, so an interface that binds the mover can have a higher one than the crystal and still carry more. A migration barrier leaves out the cost of forming the defect. Antisites weren't sought beside a guest, while one of the host's own defects stands for any small group that was found with that atom less or more. Guests weren't tried inside the liner or cap. This sort missed its lab check, of activation energies along wires' interfaces. Differences between liners or caps were off by 0.39 eV, or 128% of their measured size. Real liners and caps are often amorphous, and ours are crystals."}, {"for": ["the Ti interstitial"], "about": "r²SCAN forms and saddles in the DFT code, from a learned potential's search, with the other methods as single points on those structures, scaled to their own lattices. They're at 0 K, with one defect in a small periodic cell. Each migration barrier counts from the lowest state in its own cell, so an interface that binds the mover can have a higher one than the crystal and still carry more. A migration barrier leaves out the cost of forming the defect. Antisites weren't sought beside a guest, while one of the host's own defects stands for any small group that was found with that atom less or more. Guests weren't tried inside the liner or cap. This sort missed its lab check, of activation energies along wires' interfaces. Differences between liners or caps were off by 0.39 eV, or 128% of their measured size. Real liners and caps are often amorphous, and ours are crystals. The perfect crystal's energy, from which a segregation energy counts, is corrected to a cell of 384 sites, by r²SCAN's change there, in every method. "}], "members": [{"member": "H as an interstitial", "note": "For H as an interstitial, at the interface: it probably lies lower just beyond the searched zone, so it may not stay at the interface.", "r²SCAN": -0.1, "PBEsol": -0.08, "RPBE": -0.13}, {"member": "C as an interstitial", "r²SCAN": -0.44, "PBEsol": -0.32, "RPBE": -0.43}, {"member": "N as an interstitial", "r²SCAN": -0.54, "PBEsol": -0.5, "RPBE": -0.48}, {"member": "O as an interstitial", "r²SCAN": -0.46, "PBEsol": -0.32, "RPBE": -0.38}, {"member": "the Si interstitial", "r²SCAN": -0.32, "PBEsol": -0.33, "RPBE": -0.33}, {"member": "the Ti interstitial", "note": "At the interface its lowest form is Ti on Si and what that has displaced, which in r²SCAN is 0.15 eV under the lowest listed one with no antisite. For the Ti interstitial, at the interface: the host can rebuild around it into a structure that is 0.59 eV lower in r²SCAN, at the relaxations' settings. That was set aside, so its forms here are only metastable, and a route through rebuilt ones might have a lower top. For the Ti interstitial, at the interface: its lowest form has an atom on another element's site, and might come apart. For the Ti interstitial, at the interface: its route along [110] passes a form with an atom on another element's site, and such routes weren't sought systematically. For the Ti interstitial, in the perfect crystal: its route in any direction passes a form with an atom on another element's site, and such routes weren't sought systematically.", "r²SCAN": 0.46, "PBEsol": 0.47, "RPBE": 0.48}], "agreement": {"margin": 0.05, "all methods": {"on_each_member's_sign": {"agree": 6, "disagree": 0}, "on_each_pair's_order": {"agree": 11, "disagree": 0, "too_close_to_tell": 4}}, "PBEsol against r²SCAN": {"on_each_member's_sign": {"agree": 6, "disagree": 0}, "on_each_pair's_order": {"agree": 12, "disagree": 0, "too_close_to_tell": 3}, "mean_difference": 0.0533, "mean_absolute_difference_as_percent_of_the_mean_size": 14.7, "mean_absolute_difference_in_changes_between_members_as_percent_of_their_mean_size": 17.7}, "RPBE against r²SCAN": {"on_each_member's_sign": {"agree": 6, "disagree": 0}, "on_each_pair's_order": {"agree": 12, "disagree": 0, "too_close_to_tell": 3}, "mean_difference": 0.0217, "mean_absolute_difference_as_percent_of_the_mean_size": 9.1, "mean_absolute_difference_in_changes_between_members_as_percent_of_their_mean_size": 12.4}}}]}